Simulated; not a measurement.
{"material": "P-1 In₄Sn₃O₁₂(001) on R3m InSe(0001)", "family": "junctions of semiconductors and insulators", "design": {"substrate": "InSe R3m", "film": "In4Sn3O12", "fit": 1}, "method": "One abrupt interface between two stoichiometric slabs in vacuum, at 0 K, with the film strained to the substrate. Indices are on the axes of each space group's standard setting. Each crystal was relaxed beforehand in r²SCAN+rVV10 in VASP. The learned potential PET-MAD ranked its faces and endings, and with D3 chose the arrangement, and but for magnetic metals and some other magnets set the film's thinning and inner displacements and each slab's far face, which DFT holds as they are. r²SCAN+rVV10 in our DFT code (PAW, 480 eV, dipole correction) relaxed up to 6 Å on each side of the interface, and the same atoms of each slab alone, for up to three pairs of endings. The values are those of the pair with the highest work of separation less the cost of its two cuts, which is the potential's less what the bare slabs gain in DFT. Band edges are those of the unstrained bulk crystals in HSE06, plus any spin–orbit shift from r²SCAN in VASP, lined up by the atoms' potentials in each slab's middle, and followed to the interface along any field there.", "check_against_measurements": {"summary": "The valence offsets were compared with published measurements on 103 pairs, whatever face was measured, and the conduction offsets on 40, many of them derived from measured gaps. They were 0.91 and 0.93 eV off (root mean square). Half of the valence offsets were within 0.38 eV, but 19 missed by over 1 eV, and the worst by 3.9 eV. Sorted afterwards, those with a face that is said to be made neutral by a partly filled plane, or with a warning of a field, did no better than predicting no change, and those with a gap of over 6 eV were about 1.2 eV off. The work and the dipole are unchecked. About a fifth of the library was added after this comparison: most of its magnets, ordered alloys and semimetals, every crystal of over 24 atoms, and those with Pr, Nd or a noble gas.", "properties": {"valence offset": {"bar": "missed, with a mean error in a change of 0.92 eV, against a bar of 0.35 and 1.76 for predicting no change", "least_change_taken_as_resolved": "0.95 eV"}, "conduction offset": {"bar": "missed, with a mean error in a change of 0.70 eV, against a bar of 0.35 and 1.42 for predicting no change", "least_change_taken_as_resolved": "0.95 eV"}}}, "known_limit": "Our DFT code often warns that a k-mesh, which is shifted off Γ, lacks the crystal's symmetry. For 107 bulk crystals with that warning, the HSE06 gaps were within 0.1 eV of VASP's. Its effect on the slabs is untested.", "warnings": ["Only those faces of In₄Sn₃O₁₂ that have small cells were tried, so it may have one of lower energy.", "In₄Sn₃O₁₂ is an ordered cell, which stands for a crystal whose mixed atoms are usually disordered.", "Nothing tests how far the two crystals would react in time, or whether this interface could be grown. Other faces, endings or oxygen contents can give very different values."], "substrate": {"formula": "InSe", "space_group": "R3m", "lattice_lengths_A": [4.022, 4.022, 25.297], "face": "(0001)", "cells_in_the_ending": 1, "outer_planes_before_relaxing": "Se, In at 1.3 Å", "on_the_relaxed_bare_face": "each element's outermost atom lies at a depth of 0.0 Å for Se and 1.3 Å for In", "hse06_gap_eV": 1.12, "r2scan_rvv10_gap_without_spin_orbit_coupling_eV": 0.8, "spin_orbit_coupling_included": true, "bare_ionisation_energy_eV": 5.68, "bare_electron_affinity_eV": 4.55}, "film": {"formula": "In4Sn3O12", "space_group": "P-1", "lattice_lengths_A": [6.178, 6.266, 12.492], "face": "(001)", "cells_in_the_ending": 1, "outer_planes_before_relaxing": "SnO₂, InO at 0.6 Å, O at 1.4 Å, InO at 1.9 Å", "on_the_relaxed_bare_face": "each element's outermost atom lies at a depth of 0.0 Å for O, 0.5 Å for Sn and 1.0 Å for In", "note": "The lattice lengths are the unstrained crystal's, and the bare levels the strained film's.", "hse06_gap_eV": 2.78, "r2scan_rvv10_gap_without_spin_orbit_coupling_eV": 1.78, "spin_orbit_coupling_included": true, "bare_ionisation_energy_eV": 8.27, "bare_electron_affinity_eV": 5.49}, "fit": "3 cells of In₄Sn₃O₁₂(001) on 8 of InSe(0001), with [110] along [1-210], in 112.1 Å² and 324 atoms; the film is strained by +0.1% and −2.3% in the plane and +1.5% along its normal", "values": {"valence_offset_eV": -2.11, "conduction_offset_eV": -0.45, "work_of_separation_J_per_m2": 0.32, "shortest_distance_across_A": 2.86, "interface_dipole_eV": 0.49, "alignment": "staggered (type II), with the lower conduction edge in In₄Sn₃O₁₂ and the higher valence edge in InSe"}, "standard_errors": {}, "definitions": {"valence_offset_eV": "The film's valence edge less the substrate's.", "conduction_offset_eV": "The film's conduction edge less the substrate's.", "work_of_separation_J_per_m2": "The energy to part the interface into two relaxed slabs, with the film still strained.", "shortest_distance_across_A": "The shortest distance between an atom of the substrate and one of the film.", "interface_dipole_eV": "How far joining raises the film's levels against the substrate's, from where a common vacuum level puts them."}, "search": ["the learned potential PET-MAD, with D3's dispersion, relaxed 48 placings of 3 pairs of endings, and has a work of separation of 0.31 J/m² for this one", "InSe ends, before relaxing and in one cell of its face, in Se, In at 1.3 Å", "In₄Sn₃O₁₂ ends, before relaxing and in one cell of its face, in SnO₂, InO at 0.6 Å, O at 1.4 Å, InO at 1.9 Å"], "other_endings": ["in the same DFT with In₄Sn₃O₁₂ ending in InO, O at 0.5 Å, SnO at 1.3 Å, InO₂ at 1.9 Å (the cut goes through a plane of InO₂, and leaves it partly filled, with InO), which ranks 0.05 J/m² behind: valence offset −2.14 eV, conduction offset −0.48 eV, dipole +0.72 eV and work of separation 0.35 J/m², with a bare ionisation energy of 8.54 eV for In₄Sn₃O₁₂ and O–Se nearest across (its joined cell's furthest atom, of O, moved 0.67 Å)", "in the same DFT with In₄Sn₃O₁₂ ending in InO₂, SnO at 0.7 Å, O at 1.5 Å, InO at 1.9 Å, which ranks 0.11 J/m² behind: valence offset −2.37 eV, conduction offset −0.72 eV, dipole +0.30 eV and work of separation 0.35 J/m², with a bare ionisation energy of 8.35 eV for In₄Sn₃O₁₂ and O–Se nearest across (its joined cell's furthest atom, of Sn, moved 0.60 Å)"], "bonding": "shortest distance across 2.86 Å (O–Se, the film's atom first); contacts within 1.17 times their covalent radii and 0.7 Å of both atoms' shortest: none", "structure": {"cell_A": [[-8.044, 0.0, 0.0], [4.022, -13.933, 0.0], [0.0, 0.0, 64.0]], "symbols": "Se In In Se Se In In Se Se In In Se Se In In Se Se In In Se Se In In Se Se In In Se Se In In Se Se In In Se Se In In Se Se In In Se Se In In Se Se In In Se Se In In Se Se In In Se Se In In Se Se In In Se Se In In Se Se In In Se Se In In Se Se In In Se Se In In Se Se In In Se Se In In Se O O Sn O In O In O O Sn O O In O O Sn In O O O O In Sn O O In O O Sn O O In O In O Sn O O O O Sn O In O In O O Sn O O In O O Sn In O O O O In Sn O O In O O Sn O O In O In O Sn O O O O Sn O In O In O O Sn O O In O O Sn In O O O O In Sn O O In O O Sn O O In O In O Sn O O O O Sn O In O In O O Sn O O In O O Sn In O O O O In Sn O O In O O Sn O O In O In O Sn O O O O Sn O In O In O O Sn O O In O O Sn In O O O O In Sn O O In O O Sn O O In O In O Sn O O O O Sn O In O In O O Sn O O In O O Sn In O O O O In Sn O O In O O Sn O O In O In O Sn O O", "substrate_atoms": 96, "positions_from_the_learned_potential_A": [[0.0, -6.96, 7.76], [-2.01, -8.12, 9.03], [-2.01, -8.13, 11.83], [2.01, -10.45, 13.1], [-2.01, -8.13, 16.2], [0.0, -9.29, 17.47], [-0.0, -9.29, 20.26], [-2.01, -8.13, 21.53], [-0.0, -9.29, 24.64], [-2.01, -10.45, 25.91], [-4.03, -6.97, 28.68], [0.01, -9.34, 29.87], [-2.01, -3.48, 7.76], [-4.02, -4.64, 9.03], [-4.02, -4.64, 11.83], [-0.0, -6.97, 13.1], [-4.02, -4.64, 16.2], [-2.01, -5.81, 17.47], [-2.01, -5.81, 20.26], [-4.02, -4.64, 21.53], [-2.01, -5.81, 24.64], [-4.02, -6.96, 25.9], [-6.07, -3.51, 28.76], [-2.01, -5.84, 30.01], [0.0, -13.93, 7.76], [-6.03, -1.15, 9.03], [-6.03, -1.16, 11.83], [-2.01, -3.48, 13.1], [-6.03, -1.16, 16.2], [-4.02, -2.32, 17.47], [-4.02, -2.32, 20.26], [-6.03, -1.16, 21.53], [-4.02, -2.32, 24.64], [-6.04, -3.48, 25.93], [-0.02, -0.0, 28.74], [-4.02, -2.29, 29.88], [-4.02, -6.96, 7.76], [2.02, -8.12, 9.03], [2.01, -8.13, 11.83], [-2.01, -10.45, 13.1], [2.01, -8.13, 16.2], [-4.02, -9.29, 17.47], [-4.02, -9.29, 20.26], [2.01, -8.13, 21.53], [-4.02, -9.29, 24.64], [2.01, -10.45, 25.87], [0.02, -6.98, 28.71], [-4.08, -9.29, 29.9], [-6.03, -3.48, 7.76], [0.0, -4.64, 9.03], [-0.0, -4.64, 11.83], [-4.02, -6.97, 13.1], [-0.0, -4.64, 16.2], [-6.03, -5.81, 17.47], [-6.03, -5.81, 20.26], [-0.0, -4.64, 21.53], [-6.03, -5.81, 24.64], [-0.0, -6.96, 25.91], [-1.96, -3.51, 28.75], [-6.01, -5.84, 29.98], [-4.02, -13.93, 7.76], [-2.01, -1.15, 9.03], [-2.01, -1.16, 11.83], [-6.03, -3.48, 13.1], [-2.01, -1.16, 16.2], [0.0, -2.32, 17.47], [-0.0, -2.32, 20.26], [-2.01, -1.16, 21.53], [-0.0, -2.32, 24.64], [-2.0, -3.48, 25.92], [0.0, -13.86, 28.7], [0.01, -2.31, 30.05], [2.02, -10.44, 7.76], [0.0, -11.6, 9.03], [-0.0, -11.61, 11.83], [4.02, -13.93, 13.1], [-0.0, -11.61, 16.2], [2.01, -12.77, 17.47], [2.01, -12.77, 20.26], [-0.0, -11.61, 21.53], [2.01, -12.77, 24.64], [-0.0, -13.93, 25.91], [-2.06, -10.45, 28.69], [1.99, -12.73, 29.95], [-2.01, -10.44, 7.76], [-4.02, -11.6, 9.03], [-4.02, -11.61, 11.83], [-0.0, -13.93, 13.1], [-4.02, -11.61, 16.2], [-2.01, -12.77, 17.47], [-2.01, -12.77, 20.26], [-4.02, -11.61, 21.53], [-2.01, -12.77, 24.64], [-0.0, -0.0, 25.93], [2.02, -10.47, 28.61], [-2.03, -12.76, 29.97], [-1.81, -1.54, 56.17], [-7.03, -0.46, 56.24], [-2.58, -3.31, 55.72], [-4.35, -2.15, 55.49], [-3.27, -0.36, 55.21], [-0.57, -12.77, 54.87], [-0.11, -1.29, 54.67], [2.43, -13.72, 54.15], [-3.05, -3.62, 53.73], [3.2, -11.98, 53.55], [1.54, -10.9, 53.3], [-3.83, -0.92, 52.98], [-1.28, -13.3, 52.71], [-1.0, -1.88, 52.51], [2.81, -12.7, 51.65], [-2.27, -0.59, 51.61], [0.87, -11.15, 51.2], [0.26, -13.14, 50.95], [-2.32, -4.55, 50.98], [-0.79, -0.86, 50.05], [-3.37, -1.56, 50.08], [-3.97, -3.54, 49.87], [-4.83, -0.19, 49.41], [2.07, -11.24, 49.32], [-2.05, -3.48, 48.57], [-1.74, -1.31, 48.25], [0.73, -13.7, 48.09], [3.38, -13.11, 47.8], [1.7, -12.01, 47.42], [-0.03, -1.74, 46.98], [-5.45, -0.99, 46.88], [-2.88, -4.08, 46.63], [-2.54, -1.92, 46.32], [-3.9, -0.57, 45.52], [1.37, -12.72, 45.47], [-0.78, -1.89, 45.03], [4.0, -13.87, 44.91], [-1.38, -13.09, 44.86], [-4.91, -1.67, 43.91], [-2.24, -0.88, 43.85], [2.53, -12.86, 43.74], [0.38, -11.33, 43.3], [-6.42, -0.26, 43.25], [-3.75, -3.54, 42.45], [-3.4, -1.39, 42.14], [-0.85, -13.77, 41.89], [1.78, -13.02, 41.79], [0.04, -12.03, 41.35], [-1.63, -1.64, 40.97], [1.02, -10.35, 40.69], [3.5, -13.44, 40.52], [-4.24, -1.99, 40.2], [-0.31, -12.81, 39.45], [-5.49, -0.63, 39.36], [-2.33, -1.93, 38.9], [-2.92, -3.91, 38.69], [2.54, -13.89, 38.72], [-3.98, -0.92, 37.81], [1.5, -10.91, 37.8], [0.88, -12.9, 37.58], [-0.0, -0.24, 37.18], [-1.07, -2.04, 37.09], [2.76, -12.89, 36.24], [-5.0, -1.46, 36.06], [-2.49, -4.53, 35.78], [0.22, -13.17, 35.48], [-1.47, -2.78, 35.2], [-3.26, -1.84, 34.99], [-0.69, -1.06, 34.55], [1.85, -13.49, 34.1], [2.33, -11.28, 33.89], [-7.05, -0.48, 33.54], [-1.97, -3.32, 33.25], [-3.74, -2.16, 33.01], [-3.27, -0.37, 32.5], [3.58, -13.21, 32.57], [-1.81, -10.83, 56.17], [1.01, -9.75, 56.24], [-2.58, -12.6, 55.72], [-4.35, -11.44, 55.49], [-3.27, -9.65, 55.21], [-4.59, -8.13, 54.87], [-0.11, -10.57, 54.67], [-1.6, -9.08, 54.15], [-3.05, -12.9, 53.73], [-0.82, -7.33, 53.55], [-2.49, -6.25, 53.3], [-3.83, -10.21, 52.98], [-5.31, -8.65, 52.71], [-1.0, -11.17, 52.51], [-1.21, -8.06, 51.65], [-2.27, -9.87, 51.61], [-3.15, -6.51, 51.2], [-3.76, -8.5, 50.95], [-2.32, -13.84, 50.98], [-0.79, -10.15, 50.05], [-3.37, -10.85, 50.08], [-3.97, -12.83, 49.87], [-4.83, -9.48, 49.41], [-1.95, -6.59, 49.32], [-2.05, -12.76, 48.57], [-1.74, -10.6, 48.25], [-3.29, -9.05, 48.09], [-0.64, -8.47, 47.8], [-2.32, -7.37, 47.42], [-0.03, -11.03, 46.98], [2.6, -10.28, 46.88], [-2.88, -13.37, 46.63], [-2.54, -11.21, 46.32], [-3.9, -9.86, 45.52], [-2.65, -8.08, 45.47], [-0.78, -11.18, 45.03], [-0.02, -9.23, 44.91], [-5.4, -8.45, 44.86], [3.14, -10.96, 43.91], [-2.24, -10.17, 43.85], [-1.49, -8.22, 43.74], [-3.64, -6.68, 43.3], [1.63, -9.55, 43.25], [-3.75, -12.83, 42.45], [-3.4, -10.68, 42.14], [-4.87, -9.12, 41.89], [-2.24, -8.37, 41.79], [-3.98, -7.39, 41.35], [-1.63, -10.93, 40.97], [-3.0, -5.7, 40.69], [-0.53, -8.8, 40.52], [-4.24, -11.28, 40.2], [-4.33, -8.17, 39.45], [2.55, -9.92, 39.36], [-2.33, -11.22, 38.9], [-2.92, -13.19, 38.69], [-1.49, -9.25, 38.72], [-3.98, -10.2, 37.81], [-2.52, -6.26, 37.8], [-3.15, -8.25, 37.59], [-0.0, -9.53, 37.18], [-1.06, -11.35, 37.13], [-1.26, -8.23, 36.26], [3.03, -10.76, 36.08], [-2.48, -13.86, 35.78], [-3.81, -8.51, 35.49], [-1.45, -12.09, 35.24], [-3.24, -11.14, 35.06], [-0.65, -10.36, 34.64], [-2.13, -8.84, 34.19], [-1.71, -6.61, 33.95], [1.01, -9.75, 33.59], [-1.94, -12.61, 33.3], [-3.71, -11.45, 33.09], [-3.19, -9.68, 32.57], [-0.49, -8.55, 32.68], [-5.83, -6.19, 56.17], [-3.01, -5.1, 56.24], [1.44, -7.96, 55.72], [-0.32, -6.79, 55.49], [0.76, -5.0, 55.21], [-0.57, -3.48, 54.87], [-4.13, -5.93, 54.67], [-5.62, -4.43, 54.15], [0.98, -8.26, 53.73], [-4.84, -2.69, 53.55], [-6.51, -1.61, 53.3], [0.2, -5.56, 52.98], [-1.28, -4.01, 52.71], [-5.03, -6.53, 52.51], [-5.24, -3.41, 51.65], [-6.29, -5.23, 51.61], [-7.17, -1.87, 51.2], [0.26, -3.86, 50.95], [1.7, -9.2, 50.98], [-4.81, -5.51, 50.05], [0.65, -6.21, 50.08], [0.05, -8.18, 49.87], [-0.81, -4.84, 49.41], [-5.98, -1.95, 49.32], [1.97, -8.12, 48.57], [-5.77, -5.95, 48.25], [0.73, -4.41, 48.09], [-4.66, -3.82, 47.8], [-6.34, -2.72, 47.42], [-4.06, -6.39, 46.98], [-1.42, -5.64, 46.88], [1.14, -8.73, 46.63], [1.49, -6.57, 46.32], [0.12, -5.21, 45.52], [-6.68, -3.44, 45.47], [-4.8, -6.54, 45.03], [-4.05, -4.58, 44.91], [-1.38, -3.8, 44.86], [-0.88, -6.31, 43.91], [-6.26, -5.53, 43.85], [-5.51, -3.57, 43.74], [0.38, -2.04, 43.3], [-2.39, -4.9, 43.25], [0.27, -8.19, 42.45], [0.62, -6.03, 42.14], [-0.85, -4.48, 41.89], [-6.26, -3.73, 41.79], [0.04, -2.75, 41.35], [-5.65, -6.29, 40.97], [-7.03, -1.06, 40.69], [-4.55, -4.16, 40.52], [-0.22, -6.63, 40.2], [-0.31, -3.53, 39.45], [-1.47, -5.28, 39.36], [1.7, -6.57, 38.9], [1.1, -8.55, 38.69], [-5.51, -4.6, 38.72], [0.04, -5.55, 37.81], [-6.55, -1.62, 37.81], [0.87, -3.6, 37.57], [-4.03, -4.88, 37.17], [-5.08, -6.69, 37.12], [-5.3, -3.59, 36.24], [-1.0, -6.09, 36.08], [1.55, -9.2, 35.79], [0.2, -3.86, 35.47], [-5.47, -7.43, 35.23], [0.78, -6.48, 35.06], [-4.69, -5.7, 34.61], [-6.18, -4.19, 34.14], [-5.72, -1.99, 33.87], [-3.03, -5.12, 33.53], [2.06, -7.94, 33.28], [0.28, -6.78, 33.11], [0.69, -4.99, 32.56], [-4.52, -3.95, 32.59]], "relaxed_positions_A": [[0.0, -6.96, 7.76], [-2.01, -8.12, 9.03], [-2.01, -8.13, 11.83], [2.01, -10.45, 13.1], [-2.01, -8.13, 16.2], [0.0, -9.29, 17.47], [0.0, -9.29, 20.26], [-2.01, -8.13, 21.53], [0.0, -9.29, 24.64], [-2.01, -10.45, 25.9], [-4.03, -6.96, 28.67], [0.02, -9.34, 29.87], [-2.01, -3.48, 7.76], [-4.02, -4.64, 9.03], [-4.02, -4.64, 11.83], [0.0, -6.97, 13.1], [-4.02, -4.64, 16.2], [-2.01, -5.81, 17.47], [-2.01, -5.81, 20.26], [-4.02, -4.64, 21.53], [-2.01, -5.81, 24.64], [-4.02, -6.96, 25.89], [-6.08, -3.51, 28.74], [-2.01, -5.84, 30.03], [0.0, -13.93, 7.76], [-6.03, -1.15, 9.03], [-6.03, -1.16, 11.83], [-2.01, -3.48, 13.1], [-6.03, -1.16, 16.2], [-4.02, -2.32, 17.47], [-4.02, -2.32, 20.26], [-6.03, -1.16, 21.53], [-4.02, -2.32, 24.64], [-6.04, -3.48, 25.93], [-0.03, 0.0, 28.73], [-4.02, -2.28, 29.9], [-4.02, -6.96, 7.76], [2.02, -8.12, 9.03], [2.01, -8.13, 11.83], [-2.01, -10.45, 13.1], [2.01, -8.13, 16.2], [-4.02, -9.29, 17.47], [-4.02, -9.29, 20.26], [2.01, -8.13, 21.53], [-4.02, -9.29, 24.64], [2.01, -10.45, 25.86], [0.02, -6.98, 28.7], [-4.08, -9.29, 29.89], [-6.03, -3.48, 7.76], [0.0, -4.64, 9.03], [0.0, -4.64, 11.83], [-4.02, -6.97, 13.1], [0.0, -4.64, 16.2], [-6.03, -5.81, 17.47], [-6.03, -5.81, 20.26], [0.0, -4.64, 21.53], [-6.03, -5.81, 24.64], [-0.0, -6.97, 25.9], [-1.95, -3.5, 28.76], [-6.01, -5.84, 29.98], [-4.02, -13.93, 7.76], [-2.01, -1.15, 9.03], [-2.01, -1.16, 11.83], [-6.03, -3.48, 13.1], [-2.01, -1.16, 16.2], [0.0, -2.32, 17.47], [0.0, -2.32, 20.26], [-2.01, -1.16, 21.53], [0.0, -2.32, 24.64], [-2.0, -3.48, 25.93], [0.0, -13.85, 28.7], [0.01, -2.3, 30.07], [2.02, -10.44, 7.76], [0.0, -11.6, 9.03], [0.0, -11.61, 11.83], [4.02, -13.93, 13.1], [0.0, -11.61, 16.2], [2.01, -12.77, 17.47], [2.01, -12.77, 20.26], [0.0, -11.61, 21.53], [2.01, -12.77, 24.64], [-0.0, -13.92, 25.91], [-2.05, -10.45, 28.68], [1.99, -12.72, 29.96], [-2.01, -10.44, 7.76], [-4.02, -11.6, 9.03], [-4.02, -11.61, 11.83], [0.0, -13.93, 13.1], [-4.02, -11.61, 16.2], [-2.01, -12.77, 17.47], [-2.01, -12.77, 20.26], [-4.02, -11.61, 21.53], [-2.01, -12.77, 24.64], [-0.0, 0.0, 25.92], [2.02, -10.47, 28.58], [-2.04, -12.76, 29.97], [-1.82, -1.55, 56.13], [-7.05, -0.46, 56.2], [-2.59, -3.32, 55.68], [-4.36, -2.15, 55.45], [-3.28, -0.36, 55.17], [-0.58, -12.78, 54.84], [-0.12, -1.29, 54.63], [2.41, -13.73, 54.11], [-3.06, -3.62, 53.7], [3.19, -11.98, 53.51], [1.52, -10.9, 53.26], [-3.84, -0.93, 52.94], [-1.3, -13.3, 52.67], [-1.02, -1.89, 52.47], [2.79, -12.71, 51.61], [-2.28, -0.59, 51.57], [0.86, -11.16, 51.17], [0.25, -13.15, 50.92], [-2.34, -4.56, 50.94], [-0.8, -0.87, 50.02], [-3.38, -1.57, 50.04], [-3.98, -3.54, 49.83], [-4.84, -0.2, 49.37], [2.05, -11.24, 49.29], [-2.06, -3.48, 48.53], [-1.76, -1.31, 48.21], [0.72, -13.7, 48.05], [3.37, -13.12, 47.76], [1.69, -12.02, 47.38], [-0.05, -1.75, 46.94], [-5.46, -1.0, 46.84], [-2.9, -4.09, 46.59], [-2.55, -1.93, 46.28], [-3.91, -0.57, 45.48], [1.36, -12.73, 45.43], [-0.79, -1.9, 44.99], [3.99, -13.88, 44.87], [-1.4, -13.1, 44.82], [-4.92, -1.67, 43.88], [-2.25, -0.89, 43.82], [2.52, -12.87, 43.7], [0.37, -11.33, 43.26], [-6.43, -0.26, 43.21], [-3.76, -3.55, 42.41], [-3.42, -1.39, 42.1], [-0.86, -13.77, 41.85], [1.77, -13.02, 41.75], [0.03, -12.04, 41.31], [-1.64, -1.65, 40.93], [1.0, -10.35, 40.65], [3.48, -13.45, 40.49], [-4.25, -1.99, 40.16], [-0.32, -12.82, 39.41], [-5.5, -0.64, 39.32], [-2.34, -1.93, 38.86], [-2.94, -3.91, 38.66], [2.52, -13.9, 38.68], [-3.99, -0.92, 37.78], [1.49, -10.92, 37.78], [0.88, -12.91, 37.54], [-0.01, -0.26, 37.13], [-1.08, -2.04, 37.07], [2.76, -12.88, 36.22], [-4.99, -1.46, 36.01], [-2.48, -4.53, 35.77], [0.22, -13.18, 35.46], [-1.47, -2.79, 35.16], [-3.25, -1.85, 34.95], [-0.66, -1.05, 34.58], [1.87, -13.49, 34.09], [2.34, -11.27, 33.88], [-7.04, -0.49, 33.5], [-1.96, -3.32, 33.21], [-3.73, -2.17, 32.95], [-3.25, -0.36, 32.5], [3.58, -13.21, 32.57], [-1.82, -10.84, 56.13], [1.0, -9.75, 56.2], [-2.59, -12.61, 55.68], [-4.36, -11.44, 55.45], [-3.28, -9.65, 55.17], [-4.6, -8.13, 54.84], [-0.12, -10.58, 54.63], [-1.61, -9.08, 54.11], [-3.06, -12.91, 53.7], [-0.83, -7.34, 53.51], [-2.5, -6.26, 53.26], [-3.84, -10.21, 52.94], [-5.32, -8.66, 52.67], [-1.02, -11.18, 52.47], [-1.23, -8.06, 51.61], [-2.28, -9.88, 51.57], [-3.16, -6.52, 51.17], [-3.78, -8.51, 50.92], [-2.34, -13.85, 50.94], [-0.8, -10.16, 50.02], [-3.38, -10.85, 50.04], [-3.98, -12.83, 49.83], [-4.84, -9.49, 49.37], [-1.97, -6.6, 49.29], [-2.06, -12.77, 48.53], [-1.76, -10.6, 48.21], [-3.3, -9.06, 48.05], [-0.65, -8.47, 47.76], [-2.33, -7.37, 47.38], [-0.05, -11.04, 46.94], [2.59, -10.29, 46.84], [-2.9, -13.37, 46.59], [-2.55, -11.22, 46.28], [-3.91, -9.86, 45.48], [-2.67, -8.09, 45.43], [-0.79, -11.19, 44.99], [-0.04, -9.23, 44.87], [-5.42, -8.45, 44.82], [3.13, -10.96, 43.88], [-2.25, -10.18, 43.82], [-1.5, -8.22, 43.7], [-3.65, -6.69, 43.26], [1.62, -9.55, 43.21], [-3.76, -12.84, 42.41], [-3.42, -10.68, 42.1], [-4.88, -9.13, 41.85], [-2.25, -8.38, 41.75], [-3.99, -7.4, 41.31], [-1.64, -10.94, 40.93], [-3.02, -5.71, 40.65], [-0.54, -8.81, 40.49], [-4.25, -11.28, 40.16], [-4.35, -8.18, 39.41], [2.54, -9.93, 39.32], [-2.34, -11.22, 38.86], [-2.94, -13.2, 38.66], [-1.5, -9.25, 38.68], [-3.99, -10.2, 37.79], [-2.53, -6.27, 37.78], [-3.15, -8.25, 37.55], [-0.01, -9.55, 37.12], [-1.06, -11.36, 37.1], [-1.26, -8.23, 36.24], [3.04, -10.75, 36.04], [-2.47, -13.86, 35.76], [-3.82, -8.52, 35.47], [-1.44, -12.09, 35.21], [-3.23, -11.15, 35.04], [-0.62, -10.36, 34.66], [-2.12, -8.84, 34.18], [-1.7, -6.61, 33.94], [1.01, -9.75, 33.54], [-1.93, -12.61, 33.28], [-3.69, -11.46, 33.06], [-3.18, -9.68, 32.57], [-0.49, -8.55, 32.68], [-5.84, -6.19, 56.13], [-3.02, -5.11, 56.2], [1.43, -7.96, 55.68], [-0.34, -6.8, 55.45], [0.74, -5.01, 55.17], [-0.58, -3.49, 54.84], [-4.14, -5.94, 54.63], [-5.63, -4.44, 54.11], [0.96, -8.27, 53.7], [-4.85, -2.69, 53.51], [-6.52, -1.61, 53.26], [0.18, -5.57, 52.94], [-1.3, -4.01, 52.67], [-5.04, -6.53, 52.47], [-5.25, -3.42, 51.61], [-6.3, -5.23, 51.57], [-7.18, -1.87, 51.17], [0.25, -3.86, 50.92], [1.68, -9.2, 50.94], [-4.82, -5.51, 50.02], [0.64, -6.21, 50.04], [0.04, -8.19, 49.83], [-0.82, -4.84, 49.37], [-5.99, -1.95, 49.29], [1.96, -8.13, 48.53], [-5.78, -5.96, 48.21], [0.72, -4.41, 48.05], [-4.68, -3.83, 47.76], [-6.35, -2.73, 47.38], [-4.07, -6.39, 46.94], [-1.44, -5.64, 46.84], [1.12, -8.73, 46.59], [1.47, -6.57, 46.28], [0.11, -5.22, 45.48], [-6.69, -3.44, 45.43], [-4.81, -6.54, 44.99], [-4.06, -4.59, 44.87], [-1.4, -3.81, 44.82], [-0.9, -6.32, 43.88], [-6.28, -5.53, 43.82], [-5.52, -3.58, 43.7], [0.37, -2.04, 43.26], [-2.41, -4.91, 43.21], [0.26, -8.19, 42.41], [0.61, -6.04, 42.1], [-0.86, -4.48, 41.85], [-6.28, -3.73, 41.75], [0.03, -2.75, 41.31], [-5.66, -6.29, 40.93], [-7.04, -1.07, 40.65], [-4.56, -4.16, 40.49], [-0.23, -6.64, 40.16], [-0.32, -3.53, 39.41], [-1.48, -5.28, 39.32], [1.68, -6.58, 38.86], [1.09, -8.55, 38.66], [-5.52, -4.61, 38.68], [0.03, -5.55, 37.78], [-6.56, -1.63, 37.79], [0.86, -3.61, 37.54], [-4.04, -4.89, 37.12], [-5.09, -6.7, 37.1], [-5.29, -3.58, 36.22], [-1.0, -6.08, 36.04], [1.56, -9.19, 35.77], [0.2, -3.86, 35.45], [-5.47, -7.43, 35.2], [0.79, -6.49, 35.04], [-4.66, -5.69, 34.63], [-6.16, -4.18, 34.12], [-5.71, -1.99, 33.84], [-3.02, -5.13, 33.49], [2.07, -7.94, 33.25], [0.29, -6.78, 33.08], [0.69, -4.97, 32.57], [-4.52, -3.96, 32.59]], "largest_force_eV_per_A": 0.033}, "run_times": ["structure search with the learned potential PET-MAD and D3 (324 atoms): 1,267 s on 16 vCPUs (AMD EPYC).", "r²SCAN+rVV10 potentials and edges of a bulk crystal in our DFT code, 2 runs (4 to 38 atoms): 8 to 14 s each on 16 vCPUs (AMD EPYC, Intel Xeon).", "HSE06 band edges of a bulk crystal in our DFT code (4 atoms): 13 s on 16 vCPUs (AMD EPYC).", "HSE06 band edges of a bulk crystal in our DFT code (38 atoms): 17 s on 60 vCPUs (AMD EPYC).", "r²SCAN+rVV10 relaxation of a slab in our DFT code, 7 runs (96 to 324 atoms): 109 to 4,374 s each on 16 vCPUs (AMD EPYC, Intel Xeon).", "r²SCAN+rVV10 single point of a slab in our DFT code, 3 runs (324 atoms): 566 to 719 s each on 60 vCPUs (AMD EPYC, Intel Xeon).", "r²SCAN+rVV10 single point of a slab in our DFT code, 4 runs (96 to 228 atoms): 234 to 434 s each on 16 vCPUs (AMD EPYC, Intel Xeon)."]}